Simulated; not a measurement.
{"formula": "AcO(OH)", "space_group": "P2_1", "property": "Bader charges", "method": {"name": "r²SCAN, with Bader's analysis of the density", "program": "our DFT code", "known_error": "In our tests on over 100 crystals, our DFT code's and VASP's mean charges of an element differed by 0.01 e in the median, and by about 0.3 e at most, in perchlorates, where our DFT code's match a calculation with all the electrons."}, "notes": ["Sites are numbered by element in the order of the structure's list, and are given only where an element's atoms differ by 0.05 e or more.", "A Bader charge is not an oxidation state: in a salt it's usually smaller, and in an alloy it also counts how the atoms share the space.", "Our own script averages the atoms' charges, and gives any maximum of the density on a bond between two like atoms of a non-metal or metalloid to those atoms.", "The values leave out spin–orbit coupling.", "The remaining notes are on the crystal's structure and ground state.", "The gap in r²SCAN is typically 20 to 30% too narrow, by our tests."], "structure": {"cell": {"a": 4.465, "b": 4.096, "c": 6.643, "beta": 104.66}, "sites": [["Ac", "2a", 0.178, 0, 0.3028], ["O", "2a", 0.2538, 0.4987, 0.5252], ["O", "2a", 0.2783, 0.4809, 0.0477], ["H", "2a", 0.4543, 0.6075, 0.0309]], "relaxed_in": "r²SCAN", "starting_structure": "a guess, made by putting other elements into another crystal's structure, and relaxing or resizing it with learned potentials"}, "values": {"mean_charges_e": {"Ac": 2.28, "O": -1.41, "H": 0.55}, "charges_of_unlike_sites_e": {"O1": -1.46, "O2": -1.37}, "mean_basin_volumes_Å3": {"Ac": 22.6, "O": 16.9, "H": 2.5}}, "ground_state": {"method": "r²SCAN", "program": "our DFT code", "energy_above_hull_meV_per_atom": 0, "magnetic_order": "none"}, "run_times": {"this_property": ["Our DFT code, r²SCAN single point with Bader charges (8 atoms, 324 k-points): 28 s on 4 vCPUs (Intel Xeon)."]}}